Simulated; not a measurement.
{"property": "how strain changes a point defect's energies", "host": "zinc-blende CdTe", "formula": "CdTe", "defect": "Na on a site of Cd paired with a vacancy of Cd", "symbol": "Na_Cd–v_Cd", "method": "Plane-wave PAW DFT, in a supercell of 256 sites with one k-point away from Γ, Gaussian smearing of 0.01 eV and no symmetry, at 0 K and without vibrations, dispersion or spin–orbit coupling. Each charge starts from its own lowest site, structure and spin, which a search of many sites, rebonded shapes and random moves had found in r²SCAN and HSE06, without strain and with an older build. Other low shapes or spins were tried again here, and any that came lower was taken. HSE06 relaxed the atoms to 0.005 eV/Å without strain, and to 0.01 at each strain of the series. DD-r²SCAN and r²SCAN each moved the atoms again, without strain. Each method has its own lattice and elastic constants, and its cutoff's middle is 390 eV in HSE06, 450 eV in DD-r²SCAN and 450 eV in r²SCAN. DD-r²SCAN is a dielectric-dependent global hybrid on r²SCAN, whose 13.3% of exact exchange is the inverse of r²SCAN's optical permittivity. Each relaxed cell was searched for lower electronic states. A strained one starts from the unstrained structure and magnetic order, so another form may come lower under strain. Dipoles come from the stress less the perfect supercell's, averaged over the defect's own symmetry. Charged formation energies have Kumagai and Oba's correction, with r²SCAN's static permittivity and its slope in the strain. Their dipoles take the band edge's own slope, in place of the program's estimated offset.", "known_error": "Against measurements, and as a share of their mean size, HSE06 missed the volumes of 12 dopants in Si, Ge, GaAs and diamond by 20% on average, the pressure shifts of 16 levels in Si, Ge, GaAs and InP by 19%, and the traceless dipoles of 6 defects in Si and diamond by 26%, with every clear sign right. Most of those levels' shifts are largely the band's own. No other host was checked, and so no oxide or nitride.", "definitions": "Strain and stress are positive in tension. The conventional cell's a lies along x and its b in the plane of x and y, and tensors are listed as xx, yy, zz, yz, xz and xy. The elastic dipole is minus the formation energy's slope in the strain, with the atoms' chemical potentials fixed. The relaxation volume is that energy's slope in the pressure, where 1 Å³ is 6.24 meV/GPa. It's the crystal's change of volume at a fixed number of sites. An atom's listed neighbours are only its nearest, and may leave out bonds that are over about a tenth longer. So these volumes and the series leave out the new site that a vacancy's atom may take elsewhere, which its formation volume and enthalpy would include. A charged defect's values depend on where its electrons go, and have the Fermi level tied to the valence band's top unless they name the conduction band. Where a strain splits either edge, dipoles and slopes take its mean, while the series takes the highest valence state and the lowest conduction one. Under biaxial strain the crystal is a film on the named plane with a free face, and under uniaxial stress a bar along the named direction with free sides, both by linear elasticity. Slopes are for the printed orientation under each equivalent plane or direction. The series takes at each sign the one that lowers the energy most, as if the defect could turn. Each charge is oriented and turned by itself, so the difference of two charges' printed slopes needn't be a level's.", "notes": ["At the charge -3: In the search this pair lay above its separated parts at every Fermi level, so it isn't bound, and would last only while they can't move.", "By the search it can also take the charge 0, at which it wasn't strained.", "In HSE06 the correction for the charge's images gives +6 Å³ of the relaxation volume of the charge -3, which is less sure for that."], "host_crystal": {"space_group": "F-43m", "a_b_c_Å": {"HSE06": [6.564, 6.564, 6.564], "DD-r²SCAN": [6.542, 6.542, 6.542], "r²SCAN": [6.557, 6.557, 6.557]}, "volume_per_atom_Å3": {"HSE06": 35.35, "DD-r²SCAN": 34.99, "r²SCAN": 35.25}, "bulk_modulus_GPa": {"HSE06": 40, "DD-r²SCAN": 42, "r²SCAN": 40}, "elastic_constants_in_HSE06_GPa": {"C11": 52, "C12": 33, "C44": 20}, "band_gap_eV": {"HSE06": 1.5, "DD-r²SCAN": 1.83, "r²SCAN": 1.17}, "gap_under_pressure_meV_per_GPa": {"HSE06": 86.0, "DD-r²SCAN": 83.7, "r²SCAN": 79.7}, "dipole_to_add_per_unit_charge_for_the_conduction_band_in_HSE06_eV": [3.4, 3.4, 3.4, 0.0, 0.0, 0.0]}, "states": [{"charge": -1, "net_spin_μB": 0, "structure_in_HSE06": {"point_group_within_0.04_Å": "m", "in_words": "One Na lies between the sites, with 5 Te at 3.09 to 3.26 Å and 2 Cd at 3.43 Å. A site of Cd, which in the perfect crystal has 4 neighbours at a mean 2.84 Å, is empty, with 1 Te at 2.22 Å, 1 Te at 2.40 Å and 2 Te at 2.74 Å from its middle. A site of Cd, which in the perfect crystal has 4 neighbours at a mean 2.84 Å, is empty, with 1 Te at 2.51 Å, 2 Te at 2.74 Å and 1 Te at 3.79 Å from its middle. The host's other largest moves are Te by 0.97 Å, Te by 0.96 Å, Cd by 0.65 Å and Te by 0.33 Å.", "nearest_atoms_Å": ["Na 0.03 0.66 0.03", "Te -2.62 -2.08 -2.62", "Te -0.67 -2.27 -0.67", "Te 3.06 -1.79 3.06", "Te -0.04 1.29 -3.16", "Te -3.16 1.29 -0.04", "Te 3.14 1.28 0.01", "Te 0.01 1.28 3.14", "Cd 1.76 3.00 -1.78", "Cd -1.78 3.00 1.76", "Cd -5.27 0.11 -5.27"]}, "Bader_charges_and_volumes_in_HSE06": "Na +0.84 e and 10.6 Å³; the perfect host's Cd +0.63 e and 24.9 Å³; the perfect host's Te -0.63 e and 45.7 Å³", "elastic_dipole_eV": {"HSE06": [-5.3, -0.9, -5.3, -0.1, -3.1, -0.1], "DD-r²SCAN": [-6.1, -1.8, -6.1, 0.1, -3.4, 0.1], "r²SCAN": [-6.3, -2.1, -6.3, 0.1, -3.3, 0.1]}, "relaxation_volume_Å3": {"HSE06": -15.6, "DD-r²SCAN": -17.9, "r²SCAN": -19.6}, "relaxation_volume_with_the_Fermi_level_at_the_conduction_band_Å3": {"HSE06": -29.4, "DD-r²SCAN": -31.3, "r²SCAN": -32.3}, "slopes_of_the_formation_energy": {"meV_per_%_of_biaxial_strain": {"(0 0 1), (1 0 0)": {"HSE06": -6, "DD-r²SCAN": -3, "r²SCAN": 0}, "(0 1 0)": {"HSE06": 94, "DD-r²SCAN": 99, "r²SCAN": 97}}, "meV_per_%_of_strain_under_uniaxial_stress": {"[1 1 0], [0 1 1]": {"HSE06": -2, "DD-r²SCAN": -2, "r²SCAN": -1}, "[1 -1 0], [0 1 -1]": {"HSE06": -4, "DD-r²SCAN": -1, "r²SCAN": 1}, "[1 0 -1]": {"HSE06": 15, "DD-r²SCAN": 15, "r²SCAN": 16}, "[1 0 1]": {"HSE06": 78, "DD-r²SCAN": 83, "r²SCAN": 82}}}}, {"charge": -3, "net_spin_μB": 0, "structure_in_HSE06": {"point_group_within_0.04_Å": "m", "in_words": "One Na has 4 Te at 2.94 to 3.02 Å, and lies 0.30 Å from a site of Cd, which in the perfect crystal has 4 neighbours at a mean 2.84 Å. A site of Cd, which in the perfect crystal has 4 neighbours at a mean 2.84 Å, is empty, with 1 Te at 2.42 Å and 3 Te at 2.60 Å from its middle. The host's other largest moves are Te by 0.50 Å.", "nearest_atoms_Å": ["Na -1.55 -1.55 -0.07", "Te 0.26 0.26 -1.51", "Te 3.06 3.06 -1.41", "Te 3.03 0.04 1.58", "Te 0.04 3.03 1.58", "Te -0.03 -3.39 1.77", "Te -3.39 -0.03 1.77", "Te -3.40 -3.40 -1.59"]}, "Bader_charges_and_volumes_in_HSE06": "Na +0.81 e and 10.8 Å³", "elastic_dipole_eV": {"HSE06": [-4.6, -4.6, -4.3, -0.2, -0.2, -0.1], "DD-r²SCAN": [-5.1, -5.1, -4.9, -0.1, -0.1, 0.0], "r²SCAN": [-5.4, -5.4, -5.1, -0.1, -0.1, 0.0]}, "relaxation_volume_Å3": {"HSE06": -18.1, "DD-r²SCAN": -19.3, "r²SCAN": -21.0}, "relaxation_volume_with_the_Fermi_level_at_the_conduction_band_Å3": {"HSE06": -59.4, "DD-r²SCAN": -59.6, "r²SCAN": -59.3}, "slopes_of_the_formation_energy": {"meV_per_%_of_biaxial_strain": {"(0 0 1)": {"HSE06": 36, "DD-r²SCAN": 37, "r²SCAN": 39}, "(0 1 0), (1 0 0)": {"HSE06": 29, "DD-r²SCAN": 31, "r²SCAN": 33}}, "meV_per_%_of_strain_under_uniaxial_stress": {"[1 1 0]": {"HSE06": 19, "DD-r²SCAN": 19, "r²SCAN": 20}, "[1 -1 0], [0 1 1], [1 0 1]": {"HSE06": 17, "DD-r²SCAN": 18, "r²SCAN": 18}, "[1 0 -1], [0 1 -1]": {"HSE06": 12, "DD-r²SCAN": 14, "r²SCAN": 15}}}}], "levels": [{"transition": "(-1/-3)", "above_the_valence_band_eV": {"HSE06": 1.12, "DD-r²SCAN": 1.16, "r²SCAN": 0.81}, "growth_of_its_distance_from_the_valence_band_meV_per_GPa": {"HSE06": -8, "DD-r²SCAN": -4, "r²SCAN": -5}, "growth_of_its_distance_from_the_conduction_band_meV_per_GPa": {"HSE06": 94, "DD-r²SCAN": 88, "r²SCAN": 84}}], "agreement_of_the_methods": "Each of the defect's volumes and slopes has 3 methods. Of the 14 that aren't close to zero, they agree on every sign, and their range is a median 9% of the largest size. They agree on the order of the charges' volumes.", "series_in_HSE06": {"hydrostatic_pressure": {"volume_change_%": [-1.5, 0.0, 1.5], "pressure_GPa": [0.61, 0.0, -0.57], "band_gap_eV": [1.552, 1.501, 1.45], "charge_-1": {"change_in_formation_energy_meV": [-73, 0, 45], "mean_distance_from_Na_to_its_5_nearest_Te_Å": [3.156, 3.19, 3.224], "mean_distance_from_an_empty_site_of_Cd_to_its_neighbours_Å": [2.692, 2.734, 2.779]}, "charge_-3": {"change_in_formation_energy_meV": [-84, 0, 58], "mean_distance_from_Na_to_its_4_nearest_Te_Å": [2.975, 2.998, 3.018], "mean_distance_from_an_empty_site_of_Cd_to_its_neighbours_Å": [2.5, 2.554, 2.609]}, "(-1/-3)_above_the_valence_band_eV": [1.114, 1.119, 1.126]}, "biaxial_strain_on_(0 0 1)_unless_another_is_named": {"strain_%": [-2.0, -1.0, 0.0, 1.0, 2.0], "stress_GPa": [-0.88, -0.43, 0.0, 0.41, 0.79], "volume_change_per_unit_strain": 0.7, "band_gap_eV": [1.487, 1.497, 1.501, 1.427, 1.356], "rise_of_the_valence_top_beyond_its_mean_slope_meV": [56, 27, 0, 48, 92], "what_spin–orbit_coupling_would_add_to_that_rise_meV": [2, 1, 0, -23, -43], "charge_-1": {"plane": ["(0 1 0)", "(0 1 0)", null, "(0 0 1)", "(0 0 1)"], "change_in_formation_energy_meV": [-276, -128, 0, -60, -127], "mean_distance_from_Na_to_its_5_nearest_Te_Å": [3.145, 3.166, 3.19, 3.203, 3.217], "mean_distance_from_an_empty_site_of_Cd_to_its_neighbours_Å": [2.712, 2.723, 2.734, 2.761, 2.787]}, "charge_-3": {"plane": ["(0 0 1)", "(0 0 1)", null, "(0 1 0)", "(0 1 0)"], "change_in_formation_energy_meV": [-268, -124, 0, -121, -246], "mean_distance_from_Na_to_its_4_nearest_Te_Å": [2.977, 2.987, 2.998, 3.009, 3.02], "mean_distance_from_an_empty_site_of_Cd_to_its_neighbours_Å": [2.521, 2.537, 2.554, 2.585, 2.617]}, "(-1/-3)_above_the_valence_band_eV": [1.124, 1.121, 1.119, 1.089, 1.06]}, "uniaxial_stress_along_[1 1 0]_unless_another_is_named": {"strain_%": [-1.0, 0.0, 1.0], "stress_GPa": [-0.42, 0.0, 0.41], "volume_change_per_unit_strain": 0.35, "band_gap_eV": [1.472, 1.501, 1.464], "rise_of_the_valence_top_beyond_its_mean_slope_meV": [40, 0, 24], "what_spin–orbit_coupling_would_add_to_that_rise_meV": [-18, 0, -5], "charge_-1": {"direction": ["[1 0 1]", null, "[1 -1 0]"], "change_in_formation_energy_meV": [-121, 0, -32], "mean_distance_from_Na_to_its_5_nearest_Te_Å": [3.181, 3.19, 3.192], "mean_distance_from_an_empty_site_of_Cd_to_its_neighbours_Å": [2.73, 2.734, 2.745]}, "charge_-3": {"direction": ["[1 1 0]", null, "[1 0 -1]"], "change_in_formation_energy_meV": [-141, 0, -61], "mean_distance_from_Na_to_its_4_nearest_Te_Å": [2.991, 2.998, 3.004], "mean_distance_from_an_empty_site_of_Cd_to_its_neighbours_Å": [2.548, 2.554, 2.569]}, "(-1/-3)_above_the_valence_band_eV": [1.11, 1.119, 1.105]}}, "run_times": ["r²SCAN relaxation and search for lower states of the perfect supercell, in the DFT code (256 atoms): 874 s on 32 vCPUs (Intel Xeon).", "r²SCAN relaxation, in the DFT code, 4 runs (255 atoms): 322 to 629 s each on 32 vCPUs (AMD EPYC 9755).", "HSE06 relaxation and search for lower states of the perfect supercell, in the DFT code (256 atoms): 171 s on one H100.", "HSE06 relaxation and search for lower states, in the DFT code, 2 runs (255 atoms): 170 to 172 s each on one H100.", "HSE06 relaxations and searches for lower states under strain of the perfect supercell, in the DFT code, 7 runs (256 atoms): 313 to 651 s each on one H100.", "HSE06 relaxations and searches for lower states under strain, in the DFT code, 2 runs (255 atoms): 1,305 to 1,316 s each on one H100.", "DD-r²SCAN relaxation and search for lower states of the perfect supercell, in the DFT code (256 atoms): 246 s on one H100.", "DD-r²SCAN relaxation and search for lower states, in the DFT code, 2 runs (255 atoms): 251 to 259 s each on one H100.", "r²SCAN relaxation and search for lower states, in the DFT code, 2 runs (255 atoms): 846 to 935 s each on 32 vCPUs (AMD EPYC 9755)."]}